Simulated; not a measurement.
{"formula": "La2TiRh4Si3", "space_group": "P-4m2", "property": "plasma frequency and Fermi velocity", "method": {"name": "r²SCAN", "program": "The DFT code and BoltzTraP2 26.3.1", "known_error": "In our tests on 28 metals, its plasma frequencies missed the measured ones by 13% in the median and were mostly too high, most of all in the magnets Fe and FeSn, at 1.7 and 2.6 times the measured."}, "notes": ["BoltzTraP2 interpolated the bands from 288 irreducible k-points. The sums over the Fermi surface are at 300 K, without spin–orbit coupling. The plasma frequency is Drude's, unscreened. All electrons are taken to have one mean free path λ, which isn't calculated. Correlations that make electrons heavier are left out."], "structure": {"cell": {"a": 4.146, "c": 10.414}, "sites": [["La", "2g", 0, 0.5, 0.253], ["Ti", "1a", 0, 0, 0], ["Rh", "1c", 0.5, 0.5, 0.5], ["Rh", "1d", 0, 0, 0.5], ["Rh", "2g", 0, 0.5, 0.8621], ["Si", "1b", 0.5, 0.5, 0], ["Si", "2g", 0, 0.5, 0.6205]], "relaxed_in": "r²SCAN", "starting_structure": "a guess, made by putting other elements into another crystal's structure, and relaxing or resizing it with learned potentials"}, "values": {"plasma_frequency_eV": 2.97, "rms_fermi_velocity_1e5_m_per_s": 3.47, "resistivity_times_mean_free_path_1e-16_ohm_m2": 20.2, "lowest_plasma_frequency_eV": 1.79, "highest_plasma_frequency_eV": 3.41, "resistivity_times_mean_free_path_along_best_axis_1e-16_ohm_m2": 15.4, "resistivity_times_mean_free_path_along_worst_axis_1e-16_ohm_m2": 54.2}, "ground_state": {"method": "r²SCAN", "program": "dft", "energy_above_hull_meV_per_atom": 0, "magnetic_order": "none"}, "notes_on_the_results": {"notes": ["The plasma frequency is 3.41 eV in the ab plane and 1.79 along c, with a root mean square of 2.97. On their own k-mesh, these sums have 0.50 states per eV and atom at the Fermi level.", "The resistivity times λ is 15.4 × 10⁻¹⁶ Ω m² in the ab plane and 54.2 along c, with a harmonic mean of 20.2."]}, "run_times": {"this_property": ["r²SCAN single point with band energies (10 atoms, 256 k-points, bands at 50 k-points): 27 s on 4 vCPUs (AMD EPYC).", "r²SCAN single point with band energies, 4 runs (10 atoms, 256 k-points): from 13 s (bands at 126 k-points) to 26 s (bands at 320 k-points) on 16 vCPUs (AMD EPYC), summing to 79 s.", "BoltzTraP2, band interpolation and Boltzmann transport, 3 runs (10 atoms): from 3 s (6 bands, 50 irreducible k-points) to 4 s (7 bands, 126 irreducible k-points) on 4 vCPUs (AMD EPYC), summing to 10 s.", "Together these used 24 vCPU-minutes."]}}